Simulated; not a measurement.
{"subject": "Diffusion of Cl in place of Al, with one Al vacancy, along the Σ3 (112)[1-10] symmetric tilt boundary of IrAl (CsCl type)", "series": ["Vacancies, alone or with a guest, diffusing along the Σ3 (112)[1-10] symmetric tilt boundary of IrAl (CsCl type), in which the moving element changes", "Diffusion of Cl in place of Al, with one Al vacancy, along grain boundaries of IrAl (CsCl type), in which the boundary changes"], "method": "Plane-wave PAW r²SCAN, at a cutoff of 570 eV, with no spin–orbit coupling, zero-point energy, tunnelling or entropy. The periodic cell has 160 sites and one defect, 9.9 Å from its images. Its size is fixed, as are the atoms at its second boundary, 12.4 Å away. The perfect crystal's cell has 128 sites, and meshes that are about as dense. The perfect crystal's lowest form was also relaxed in r²SCAN in a cell of 432 sites. That changes its lowest energy by -0.37 eV in r²SCAN, and the segregation energies count from there. PBEsol and RPBE take r²SCAN's change. The perfect crystal's barriers are still the smaller cell's. A learned potential proposed the defect's forms and the hops between them, some of several atoms at once, within about 4.5 Å of the boundary. An optimiser of ours then relaxed on r²SCAN's forces the forms that might be lowest, and the forms and saddles of the lowest routes, aiming at 0.03 eV/Å, on 4 k-points and with a Gaussian smearing of 0.25 eV. Those runs had no spin. It passed by those of the host's hops that the potential, corrected by the case's DFT results, put about 0.3 eV or more under their route's top. Hops in which atoms pass from site to site in a ring round the cell, or that take an antisite about half its width from the rest of the defect, were left out. Each relaxed hop was traced from end to end, in steps that move no atom by more than about 1 Å, so a short one may have no points but its ends and its top. No frequencies were calculated. Each energy is a single point on 27 k-points, with a search for lower electronic states, extrapolated from a smearing of 0.15 eV. There the program solves a few k-points and interpolates to the rest, and the search's trials take a coarser mesh. The other methods are such single points on r²SCAN's deciding structures, on 27 k-points, scaled to their own volume of IrAl: PBEsol (390 eV, lengths × 0.9984) and RPBE (390 eV, lengths × 1.0128). Lengths, charges and moments are r²SCAN's. A route is a chain of hops that carries Cl on without end, at least partly along the named direction, and its migration barrier is its highest point over that defect's lowest form. A guest and its vacancy or extra atom travel together, within about half the cell's width, so routes on which they part are left out. Of the host's atoms only Al was sent from site to site, so forms and routes with antisites weren't sought, though any that turned up count. They could raise or lower the barrier. Each migration barrier counts from the lowest state in its own cell, so where the boundary binds the mover it can have a higher one than the crystal and still carry more.", "known_errors": "In random cases without a gap, a second search, twice as hard and on another potential, changed the easiest direction's value by 0.03 eV on average (2% of the mean value), and by over 0.1 eV in 4 of 32, and the other direction's by 0.02 eV on average (1% of the mean value), and by over 0.1 eV in 3 of 32. In tests, mostly of metals' grain boundaries, a new search in a cell of about twice the area changed the easiest direction's value by 0.15 eV on average (8% of the mean value), and by over 0.1 eV in 7 of 12, and the other direction's by 0.13 eV on average (6% of the mean value), and by over 0.1 eV in 3 of 11. One ordered boundary or interface at 0 K isn't a real one, which is more disordered and has many routes. Perfect IrAl is barely stable against vacancies, and in r²SCAN slightly unstable. ", "lab_check": "Too few measurements could be compared to pass or fail our migration barriers in conducting compounds. The mean error of r²SCAN was 1.56 eV for 3 loosely measured activation energies of guests in films of TiN (205% of their size, with all of ours too high). Such measurements disagree widely, and a film may have open gaps between its grains.", "clean_boundary": {"method": "r²SCAN", "crystal": "CsCl type", "sigma": 3, "disorientation_deg": 60.0, "energy_J_m2": 0.603, "excess_volume_A": 0.17, "work_of_separation_J_m2": 4.16, "roomiest_hole_radius_A": 1.9, "roomiest_hole_radius_in_the_bulk_A": 1.67, "repeat_in_coincidence_cells": 1, "found_by": "A search of 1,282 trials on interatomic potentials, ranked by the learned PET-MAD, varied the grains' slide, the boundary's number of atoms and its repeat, at the crystal's composition. r²SCAN relaxed the lowest candidates, and this is the lowest of those that ended soundly, or the simplest that ties with it."}, "doubts": ["Some of these results are doubtful; see the notes after them."], "in_the_perfect_crystal": [{"defect": "Cl in place of Al, with one Al vacancy", "searched": {"PET-MAD": {"starts": 22, "forms": 6, "paths": 10}, "r²SCAN": {"forms": 3, "paths": 3}}, "forms": [{"form": "A", "Cl": {"neighbours_A": {"Ir": [2.32, 2.32, 2.36, 2.37]}, "next_atom_beyond_those_A": 3.06, "Voronoi_volume_A3": 17.0, "from_the_nearest_Al_site_A": 1.06, "Bader_charge_e": -0.44}, "emptiest_Al_site_before_it_was_emptied": {"neighbours_A": {"Ir": [2.59, 2.59, 2.59, 2.59, 2.59, 2.59, 2.59, 2.59], "Al": [2.99, 2.99, 2.99, 2.99, 2.99, 2.99]}, "next_atom_beyond_those_A": 4.23, "Voronoi_volume_A3": 13.4}, "nearest_atom_to_that_site_now_A": 1.94, "Cl_to_that_A": 1.94, "over_the_lowest_form_eV": {"r²SCAN": 0.0}}, {"form": "B", "Cl": {"neighbours_A": {"Ir": [2.32, 2.32, 2.37, 2.37]}, "next_atom_beyond_those_A": 3.07, "Voronoi_volume_A3": 17.0, "from_the_nearest_Al_site_A": 1.06, "Bader_charge_e": -0.44}, "emptiest_Al_site_before_it_was_emptied": {"neighbours_A": {"Ir": [2.59, 2.59, 2.59, 2.59, 2.59, 2.59, 2.59, 2.59], "Al": [2.99, 2.99, 2.99, 2.99, 2.99, 2.99]}, "next_atom_beyond_those_A": 4.23, "Voronoi_volume_A3": 13.4}, "nearest_atom_to_that_site_now_A": 1.93, "Cl_to_that_A": 1.93, "over_the_lowest_form_eV": {"r²SCAN": 0.0}}, {"form": "C", "Cl": {"neighbours_A": {"Ir": [2.63, 2.63, 2.68, 2.69, 2.71, 2.72, 2.75, 2.76], "Al": [2.94, 2.94, 2.95, 2.96, 3.02, 3.03]}, "next_atom_beyond_those_A": 4.17, "Voronoi_volume_A3": 14.5, "from_the_nearest_Al_site_A": 0.07, "Bader_charge_e": -0.47}, "emptiest_Al_site_before_it_was_emptied": {"neighbours_A": {"Ir": [2.59, 2.59, 2.59, 2.59, 2.59, 2.59, 2.59, 2.59], "Al": [2.99, 2.99, 2.99, 2.99, 2.99, 2.99]}, "next_atom_beyond_those_A": 4.23, "Voronoi_volume_A3": 13.4}, "nearest_atom_to_that_site_now_A": 2.53, "Cl_to_that_A": 4.16, "over_the_lowest_form_eV": {"r²SCAN": 0.98}}], "main_hops": [{"hop": 1, "between_forms": ["C", "B"], "atoms_that_move_A": [["Al", 2.98], ["Cl", 1.87]], "Cl_at_the_top": {"neighbours_A": {"Ir": [2.33, 2.33, 2.52, 2.53], "Al": [2.4]}, "next_atom_beyond_those_A": 2.86, "Voronoi_volume_A3": 14.6, "Bader_charge_e": -0.55}, "top_over_its_two_ends_eV": {"r²SCAN": [1.49, 2.47]}, "top_over_the_lowest_form_eV": {"r²SCAN": 2.47}}], "lowest_route_in_any_direction": {"hops_in_a_repeat": 5, "repeat_A": 2.99, "highest_hop": 1, "migration_barrier_eV": {"r²SCAN": 2.47, "PBEsol": 2.31, "RPBE": 2.16}}}], "at_the_boundary": [{"defect": "Cl in place of Al, with one Al vacancy", "searched": {"PET-MAD": {"starts": 76, "forms": 53, "paths": 191}, "r²SCAN": {"forms": 14, "paths": 13, "further_tops_looked_at": 8}}, "forms": [{"form": "A", "Cl": {"height_A": 1.35, "neighbours_A": {"Ir": [2.31, 2.35, 2.35]}, "next_atom_beyond_those_A": 2.67, "Voronoi_volume_A3": 17.2, "from_the_nearest_Al_site_A": 0.99, "Bader_charge_e": -0.51}, "emptiest_Al_site_before_it_was_emptied": {"height_A": 2.49, "neighbours_A": {"Ir": [2.55, 2.55, 2.58, 2.6, 2.62, 2.62, 2.63, 2.63], "Al": [2.95, 2.95, 3.01, 3.01, 3.02, 3.06]}, "next_atom_beyond_those_A": 4.23, "Voronoi_volume_A3": 13.5}, "nearest_atom_to_that_site_now_A": 2.08, "Cl_to_that_A": 2.08, "over_the_lowest_form_eV": {"r²SCAN": 0.0}}, {"form": "B", "Cl": {"height_A": 1.52, "neighbours_A": {"Ir": [2.37], "Al": [2.4, 2.41]}, "next_atom_beyond_those_A": 2.9, "Voronoi_volume_A3": 17.4, "from_the_nearest_Al_site_A": 1.34, "Bader_charge_e": -0.76}, "antisites": ["Ir on Al, 5.2 Å from the empty site"], "atoms_between_sites": ["Cl"], "element_of_the_empty_site": "Al", "emptiest_Al_site_before_it_was_emptied": {"height_A": 1.33, "neighbours_A": {"Ir": [2.58, 2.58, 2.58, 2.58, 2.61, 2.65, 2.65], "Al": [2.67, 2.95, 2.95, 2.98, 3.03, 3.03]}, "next_atom_beyond_those_A": 3.73, "Voronoi_volume_A3": 13.9}, "nearest_atom_to_that_site_now_A": 0.61, "Cl_to_that_A": 3.86, "host_atoms_well_off_their_sites": 1, "over_the_lowest_form_eV": {"r²SCAN": 0.07}}, {"form": "C", "Cl": {"height_A": 0.77, "neighbours_A": {"Al": [2.23], "Ir": [2.48, 2.53, 2.65]}, "next_atom_beyond_those_A": 2.94, "Voronoi_volume_A3": 15.2, "from_the_nearest_Al_site_A": 0.6, "Bader_charge_e": -0.64}, "emptiest_Al_site_before_it_was_emptied": {"height_A": 1.33, "neighbours_A": {"Ir": [2.58, 2.58, 2.58, 2.58, 2.61, 2.65, 2.65], "Al": [2.67, 2.95, 2.95, 2.98, 3.03, 3.03]}, "next_atom_beyond_those_A": 3.73, "Voronoi_volume_A3": 13.9}, "nearest_atom_to_that_site_now_A": 2.34, "Cl_to_that_A": 5.41, "over_the_lowest_form_eV": {"r²SCAN": 0.57}}, {"form": "D", "Cl": {"height_A": 0.81, "neighbours_A": {"Al": [2.24], "Ir": [2.38, 2.51, 2.72]}, "next_atom_beyond_those_A": 2.91, "Voronoi_volume_A3": 15.0, "from_the_nearest_Al_site_A": 0.56, "Bader_charge_e": -0.63}, "emptiest_Al_site_before_it_was_emptied": {"height_A": 1.33, "neighbours_A": {"Ir": [2.58, 2.58, 2.58, 2.58, 2.61, 2.65, 2.65], "Al": [2.67, 2.95, 2.95, 2.98, 3.03, 3.03]}, "next_atom_beyond_those_A": 3.73, "Voronoi_volume_A3": 13.9}, "nearest_atom_to_that_site_now_A": 2.36, "Cl_to_that_A": 4.16, "over_the_lowest_form_eV": {"r²SCAN": 0.7}}, {"form": "E", "Cl": {"height_A": 0.66, "neighbours_A": {"Al": [2.34], "Ir": [2.39]}, "next_atom_beyond_those_A": 2.66, "Voronoi_volume_A3": 18.0, "from_the_nearest_Al_site_A": 1.5, "Bader_charge_e": -0.75}, "antisites": ["Ir on Al, 4.3 Å from the empty site"], "atoms_between_sites": ["Cl"], "element_of_the_empty_site": "Al", "emptiest_Al_site_before_it_was_emptied": {"height_A": 1.33, "neighbours_A": {"Ir": [2.58, 2.58, 2.58, 2.58, 2.61, 2.65, 2.65], "Al": [2.67, 2.95, 2.95, 2.98, 3.03, 3.03]}, "next_atom_beyond_those_A": 3.73, "Voronoi_volume_A3": 13.9}, "nearest_atom_to_that_site_now_A": 0.28, "Cl_to_that_A": 3.36, "host_atoms_well_off_their_sites": 1, "over_the_lowest_form_eV": {"r²SCAN": 0.77}}, {"form": "F", "Cl": {"height_A": 0.79, "neighbours_A": {"Al": [2.24], "Ir": [2.44, 2.49]}, "next_atom_beyond_those_A": 2.77, "Voronoi_volume_A3": 15.2, "from_the_nearest_Al_site_A": 0.6, "Bader_charge_e": -0.65}, "emptiest_Al_site_before_it_was_emptied": {"height_A": 2.49, "neighbours_A": {"Ir": [2.55, 2.55, 2.58, 2.6, 2.62, 2.62, 2.63, 2.63], "Al": [2.95, 2.95, 3.01, 3.01, 3.02, 3.06]}, "next_atom_beyond_those_A": 4.23, "Voronoi_volume_A3": 13.5}, "nearest_atom_to_that_site_now_A": 2.52, "Cl_to_that_A": 5.31, "over_the_lowest_form_eV": {"r²SCAN": 0.92}}, {"form": "G", "Cl": {"height_A": 0.9, "neighbours_A": {"Al": [2.38, 2.61, 2.66, 2.84], "Ir": [2.45, 2.69, 2.96]}, "next_atom_beyond_those_A": 3.07, "Voronoi_volume_A3": 17.4, "from_the_nearest_Al_site_A": 1.69, "Bader_charge_e": -0.8}, "antisites": ["Ir on Al, 5.2 Å from the empty site"], "atoms_between_sites": ["Cl"], "element_of_the_empty_site": "Al", "emptiest_Al_site_before_it_was_emptied": {"height_A": 1.33, "neighbours_A": {"Ir": [2.58, 2.58, 2.58, 2.58, 2.61, 2.65, 2.65], "Al": [2.67, 2.95, 2.95, 2.98, 3.03, 3.03]}, "next_atom_beyond_those_A": 3.73, "Voronoi_volume_A3": 13.9}, "nearest_atom_to_that_site_now_A": 0.25, "Cl_to_that_A": 3.59, "host_atoms_well_off_their_sites": 1, "over_the_lowest_form_eV": {"r²SCAN": 0.93}}], "main_hops": [{"hop": 1, "between_forms": ["D", "D"], "atoms_that_move_A": [["Cl", 4.0]], "Cl_at_the_top": {"height_A": 0.94, "neighbours_A": {"Al": [2.07], "Ir": [2.14, 2.16]}, "next_atom_beyond_those_A": 2.64, "Voronoi_volume_A3": 16.5, "Bader_charge_e": -0.8}, "top_over_its_two_ends_eV": {"r²SCAN": [1.81, 1.81]}, "top_over_the_lowest_form_eV": {"r²SCAN": 2.52}}, {"hop": 2, "between_forms": ["F", "C"], "atoms_that_move_A": [["Al", 2.8]], "Al_at_the_top": {"height_A": 1.76, "neighbours_A": {"Ir": [2.32, 2.34, 2.34, 2.38]}, "next_atom_beyond_those_A": 3.19, "Voronoi_volume_A3": 17.6, "Bader_charge_e": 2.14}, "top_over_its_two_ends_eV": {"r²SCAN": [1.65, 2.0]}, "top_over_the_lowest_form_eV": {"r²SCAN": 2.57}}, {"hop": 3, "between_forms": ["G", "E"], "atoms_that_move_A": [["Al", 3.17], ["Cl", 1.05]], "Cl_at_the_top": {"height_A": 1.64, "neighbours_A": {"Ir": [2.24, 2.37], "Al": [2.37, 2.42]}, "next_atom_beyond_those_A": 2.66, "Voronoi_volume_A3": 14.3, "Bader_charge_e": -0.82}, "top_over_its_two_ends_eV": {"r²SCAN": [2.01, 2.16]}, "top_over_the_lowest_form_eV": {"r²SCAN": 2.93}}], "lowest_route_along_[1-10]": {"hops_in_a_repeat": 7, "repeat_A": {"[1-10]": 4.23, "[11-1]": 0.0}, "highest_hop": 2, "migration_barrier_eV": {"r²SCAN": 2.57, "PBEsol": 2.58, "RPBE": 2.24}}, "lowest_route_along_[11-1]": {"hops_in_a_repeat": 10, "repeat_A": {"[1-10]": 0.0, "[11-1]": 5.18}, "highest_hop": 3, "migration_barrier_eV": {"r²SCAN": 2.93, "PBEsol": 2.65, "RPBE": 2.51}}}], "result": {"in the perfect crystal": {"migration_barrier_eV": {"r²SCAN": 2.47, "PBEsol": 2.31, "RPBE": 2.16}}, "along [1-10]": {"migration_barrier_eV": {"r²SCAN": 2.57, "PBEsol": 2.58, "RPBE": 2.24}}, "along [11-1]": {"migration_barrier_eV": {"r²SCAN": 2.93, "PBEsol": 2.65, "RPBE": 2.51}}, "segregation_energy_eV_negative_if_bound": {"r²SCAN": -0.43, "PBEsol": -0.29, "RPBE": -0.25}, "easiest_top_over_the_lowest_state_in_the_perfect_crystal_eV": {"r²SCAN": 2.13, "PBEsol": 2.3, "RPBE": 1.99}, "easiest_direction_less_the_perfect_crystal_eV": {"r²SCAN": 0.1, "PBEsol": 0.27, "RPBE": 0.08}, "agreement": "The methods agree on the sign. In r²SCAN, PBEsol and RPBE the migration barrier is higher along the boundary. They span 0.19 eV, or 70% of the largest.", "with_the_segregation_energy_counted": {"about": "That difference plus the segregation energy is the change in the activation energy of the flux that this defect carries, while it's dilute and in equilibrium with the perfect crystal. A strongly bound one soon fills its sites, and then gains less. Another defect may carry more.", "easiest_direction_less_the_perfect_crystal_eV": {"r²SCAN": -0.33, "PBEsol": -0.02, "RPBE": -0.17}, "agreement": "In r²SCAN and RPBE that flux has a lower activation energy along the boundary. In PBEsol the difference is within 0.05 eV of zero. They span 0.31 eV, or 94% of the largest."}, "log10_rates": {"about": "The common logarithm of (kT/h) exp(−E/kT), per second, with that migration barrier as E. The prefactor is assumed, and entropies and correlation are left out, so it may be off by a few powers of ten. It's for a defect that is already there.", "at_100_C": {"easiest direction": {"r²SCAN": -21.8, "PBEsol": -22.0, "RPBE": -17.4, "spread": 4.6}, "perfect crystal": {"r²SCAN": -20.5, "PBEsol": -18.3, "RPBE": -16.3, "spread": 4.2}}, "at_400_C": {"easiest direction": {"r²SCAN": -6.1, "PBEsol": -6.2, "RPBE": -3.6, "spread": 2.6}, "perfect crystal": {"r²SCAN": -5.3, "PBEsol": -4.1, "RPBE": -3.0, "spread": 2.3}}}}, "structures": {"of": "Cl in place of Al, with one Al vacancy, at the boundary, relaxed in r²SCAN", "cell_A": [[8.4672, 5.1851, 0.0], [-8.4672, 5.1851, 0.0], [0.0, 0.0, 24.7844]], "boundary_at_z_A": 12.39, "symbols": "Ir Ir Ir Ir Ir Ir Ir Ir Ir Ir Ir Ir Al Al Al Al Al Al Al Al Al Al Al Al Ir Ir Ir Ir Ir Ir Ir Ir Ir Ir Ir Ir Ir Ir Ir Ir Ir Ir Ir Ir Ir Ir Ir Ir Ir Ir Ir Ir Ir Ir Ir Ir Ir Ir Ir Ir Ir Ir Ir Ir Ir Ir Ir Ir Ir Ir Ir Ir Ir Ir Ir Ir Ir Ir Ir Ir Ir Ir Ir Ir Ir Ir Ir Ir Ir Ir Ir Ir Al Al Al Al Al Al Al Al Al Al Al Al Al Al Al Al Al Al Al Al Al Al Al Al Al Al Al Al Al Al Al Al Al Al Al Al Al Al Al Al Al Al Al Al Al Al Al Al Al Al Al Al Al Al Al Al Al Al Al Al Al Al Al Al Al Al Cl", "lowest_form_A": [[-2.12, 6.96, 0.0], [-4.23, 8.66, 1.37], [-4.23, 8.66, 23.42], [2.12, 1.78, 0.0], [0.0, 3.48, 1.37], [0.0, 3.48, 23.42], [2.12, 6.96, 0.0], [0.0, 8.66, 1.37], [0.0, 8.66, 23.42], [6.35, 6.96, 0.0], [4.23, 8.66, 1.37], [4.23, 8.66, 23.42], [-2.12, 9.56, 0.0], [-4.23, 6.09, 1.33], [-4.23, 6.09, 23.45], [2.12, 4.37, 0.0], [0.0, 0.9, 1.33], [0.0, 0.9, 23.45], [2.12, 9.56, 0.0], [0.0, 6.09, 1.33], [0.0, 6.09, 23.45], [6.35, 9.56, 0.0], [4.23, 6.09, 1.33], [4.23, 6.09, 23.45], [-2.12, 5.2, 2.52], [-4.24, 6.92, 3.77], [-2.13, 8.65, 4.96], [-4.27, 5.18, 6.18], [-2.13, 6.9, 7.4], [-4.3, 8.63, 8.55], [-2.17, 10.47, 9.72], [-4.38, 6.82, 10.95], [-1.83, 8.51, 12.68], [-4.17, 6.89, 13.75], [-2.1, 10.35, 14.94], [-4.21, 8.62, 16.17], [-2.1, 6.89, 17.39], [-4.22, 5.17, 18.59], [-2.1, 8.64, 19.81], [-4.22, 6.92, 21.01], [-2.11, 5.2, 22.26], [2.11, 0.01, 2.52], [-0.01, 1.74, 3.76], [2.11, 3.46, 4.97], [-0.03, 0.0, 6.18], [2.08, 1.71, 7.4], [-0.02, 3.45, 8.6], [2.09, 5.19, 9.85], [-0.02, 1.72, 11.03], [1.98, 3.37, 12.42], [0.02, 1.71, 13.77], [2.16, 5.14, 14.91], [0.02, 3.43, 16.17], [2.14, 1.71, 17.37], [0.02, -0.01, 18.6], [2.13, 3.45, 19.8], [0.01, 1.73, 21.01], [2.12, 0.01, 22.26], [2.11, 5.2, 2.52], [-0.01, 6.92, 3.78], [2.1, 8.64, 4.97], [-0.01, 5.18, 6.2], [2.09, 6.91, 7.39], [-0.03, 8.63, 8.61], [2.06, 10.33, 9.86], [-0.02, 6.91, 11.08], [2.12, 8.59, 12.41], [0.07, 6.89, 13.82], [2.15, 10.34, 14.93], [0.04, 8.62, 16.2], [2.15, 6.89, 17.37], [0.02, 5.17, 18.59], [2.13, 8.64, 19.81], [0.01, 6.91, 21.01], [2.12, 5.2, 22.26], [6.34, 5.2, 2.52], [4.22, 6.92, 3.77], [6.33, 8.66, 4.96], [4.22, 5.19, 6.18], [6.34, 6.94, 7.37], [4.2, 8.64, 8.59], [6.32, 10.37, 9.86], [4.24, 6.95, 11.0], [6.36, 8.6, 12.41], [4.27, 6.84, 13.71], [6.38, 10.34, 14.93], [4.26, 8.61, 16.16], [6.37, 6.9, 17.38], [4.25, 5.18, 18.59], [6.36, 8.64, 19.81], [4.24, 6.92, 21.01], [6.35, 5.2, 22.26], [-2.12, 7.78, 2.5], [-4.24, 9.52, 3.75], [-2.13, 6.06, 5.0], [-4.25, 7.77, 6.21], [-2.13, 9.46, 7.43], [-4.23, 6.04, 8.62], [-2.13, 6.0, 12.33], [-4.23, 9.44, 13.6], [-2.08, 7.74, 14.98], [-4.21, 6.03, 16.13], [-2.1, 9.5, 17.36], [-4.22, 7.77, 18.58], [-2.1, 6.04, 19.83], [-4.23, 9.51, 21.04], [-2.11, 7.78, 22.29], [2.11, 2.6, 2.5], [-0.01, 4.34, 3.76], [2.1, 0.86, 4.97], [-0.02, 2.6, 6.19], [2.1, 4.32, 7.43], [-0.03, 0.85, 8.64], [2.07, 2.63, 9.89], [-0.02, 4.32, 11.04], [2.14, 0.8, 12.37], [0.01, 4.31, 13.72], [2.16, 2.57, 14.87], [0.02, 0.84, 16.14], [2.14, 4.31, 17.35], [0.02, 2.58, 18.59], [2.13, 0.86, 19.82], [0.01, 4.32, 21.04], [2.12, 2.6, 22.29], [2.11, 7.78, 2.5], [-0.01, 9.52, 3.75], [2.1, 6.05, 4.97], [-0.03, 7.78, 6.21], [2.06, 9.49, 7.44], [-0.04, 6.08, 8.7], [2.08, 7.76, 9.9], [-0.06, 9.46, 11.03], [2.11, 5.97, 12.33], [0.1, 9.51, 13.76], [2.17, 7.74, 14.88], [0.04, 6.01, 16.15], [2.14, 9.49, 17.36], [0.02, 7.77, 18.6], [2.13, 6.04, 19.82], [0.01, 9.51, 21.04], [2.12, 7.78, 22.29], [6.35, 7.79, 2.5], [4.22, 9.52, 3.75], [6.34, 6.06, 4.96], [4.21, 7.78, 6.19], [6.33, 9.52, 7.43], [4.17, 6.05, 8.65], [6.34, 7.82, 9.88], [4.21, 9.47, 11.03], [6.41, 6.0, 12.4], [4.25, 9.46, 13.7], [6.36, 7.75, 14.88], [4.26, 6.02, 16.12], [6.37, 9.49, 17.35], [4.25, 7.77, 18.58], [6.36, 6.04, 19.82], [4.24, 9.51, 21.04], [6.36, 7.78, 22.29], [-3.39, 8.96, 11.04]], "top_of_the_easiest_route_A": [[-2.12, 6.96, 0.0], [-4.23, 8.66, 1.37], [-4.23, 8.66, 23.42], [2.12, 1.78, 0.0], [0.0, 3.48, 1.37], [0.0, 3.48, 23.42], [2.12, 6.96, 0.0], [0.0, 8.66, 1.37], [0.0, 8.66, 23.42], [6.35, 6.96, 0.0], [4.23, 8.66, 1.37], [4.23, 8.66, 23.42], [-2.12, 9.56, 0.0], [-4.23, 6.09, 1.33], [-4.23, 6.09, 23.45], [2.12, 4.37, 0.0], [0.0, 0.9, 1.33], [0.0, 0.9, 23.45], [2.12, 9.56, 0.0], [0.0, 6.09, 1.33], [0.0, 6.09, 23.45], [6.35, 9.56, 0.0], [4.23, 6.09, 1.33], [4.23, 6.09, 23.45], [-2.12, 5.2, 2.52], [-4.24, 6.91, 3.77], [-2.13, 8.63, 4.97], [-4.24, 5.17, 6.18], [-2.12, 6.88, 7.4], [-4.25, 8.57, 8.59], [-2.1, 10.37, 9.82], [-4.25, 6.79, 11.04], [-1.92, 8.54, 12.45], [-4.23, 6.87, 13.79], [-2.09, 10.34, 14.94], [-4.21, 8.62, 16.22], [-2.11, 6.9, 17.39], [-4.23, 5.19, 18.62], [-2.1, 8.65, 19.82], [-4.23, 6.92, 21.02], [-2.11, 5.2, 22.27], [2.11, 0.01, 2.52], [-0.01, 1.73, 3.77], [2.11, 3.45, 4.97], [-0.02, -0.02, 6.18], [2.09, 1.7, 7.4], [-0.03, 3.42, 8.6], [2.05, 5.17, 9.83], [0.0, 1.72, 11.01], [1.9, 3.36, 12.41], [-0.01, 1.74, 13.77], [2.14, 5.16, 14.9], [0.0, 3.46, 16.18], [2.13, 1.75, 17.42], [0.01, 0.01, 18.61], [2.12, 3.47, 19.82], [0.0, 1.74, 21.02], [2.12, 0.02, 22.27], [2.11, 5.2, 2.52], [-0.01, 6.91, 3.77], [2.11, 8.64, 4.96], [-0.01, 5.16, 6.18], [2.11, 6.89, 7.38], [-0.01, 8.6, 8.58], [2.11, 10.34, 9.84], [-0.05, 6.89, 10.98], [1.91, 8.58, 12.18], [0.03, 6.91, 13.74], [2.06, 10.5, 15.01], [0.01, 8.64, 16.19], [2.13, 6.9, 17.39], [0.0, 5.18, 18.59], [2.12, 8.66, 19.82], [0.01, 6.92, 21.01], [2.12, 5.2, 22.26], [6.35, 5.19, 2.52], [4.23, 6.91, 3.77], [6.34, 8.64, 4.96], [4.22, 5.18, 6.19], [6.33, 6.9, 7.39], [4.22, 8.61, 8.6], [6.31, 10.32, 9.86], [4.22, 6.92, 11.0], [6.45, 8.57, 12.36], [4.37, 6.7, 13.64], [6.36, 10.37, 14.94], [4.28, 8.65, 16.26], [6.36, 6.91, 17.38], [4.25, 5.18, 18.6], [6.35, 8.64, 19.82], [4.24, 6.92, 21.02], [6.35, 5.2, 22.27], [-2.12, 7.78, 2.5], [-4.24, 9.51, 3.75], [-2.12, 6.04, 4.96], [-4.24, 7.77, 6.21], [-2.14, 9.48, 7.42], [-4.25, 6.0, 8.64], [-2.14, 7.77, 9.89], [-2.1, 5.95, 12.44], [-4.21, 9.39, 13.84], [-2.08, 7.76, 14.91], [-4.21, 6.02, 16.14], [-2.08, 9.5, 17.36], [-4.22, 7.78, 18.61], [-2.11, 6.05, 19.82], [-4.23, 9.52, 21.04], [-2.11, 7.79, 22.29], [2.11, 2.6, 2.5], [-0.01, 4.32, 3.75], [2.11, 0.85, 4.96], [-0.02, 2.57, 6.19], [2.11, 4.3, 7.43], [-0.02, 0.83, 8.64], [2.11, 2.58, 9.87], [-0.04, 4.32, 11.05], [2.11, 0.77, 12.42], [-0.03, 4.33, 13.74], [2.13, 2.65, 14.9], [-0.03, 0.87, 16.17], [2.12, 4.34, 17.35], [0.01, 2.6, 18.59], [2.12, 0.87, 19.83], [0.0, 4.34, 21.04], [2.12, 2.6, 22.29], [2.12, 7.78, 2.49], [-0.01, 9.51, 3.75], [2.11, 6.04, 4.96], [-0.01, 7.76, 6.19], [2.11, 9.49, 7.42], [-0.02, 6.01, 8.64], [2.11, 7.73, 9.83], [-0.05, 9.52, 11.01], [2.06, 6.02, 12.42], [0.07, 9.47, 13.77], [0.04, 6.07, 16.1], [2.12, 9.48, 17.34], [0.02, 7.78, 18.58], [2.12, 6.06, 19.79], [0.0, 9.52, 21.04], [2.12, 7.79, 22.29], [6.35, 7.78, 2.49], [4.23, 9.51, 3.74], [6.34, 6.04, 4.96], [4.22, 7.77, 6.2], [6.33, 9.48, 7.43], [4.21, 5.98, 8.67], [6.32, 7.76, 9.89], [4.22, 9.43, 11.25], [6.47, 5.98, 12.37], [3.17, 8.62, 14.15], [6.31, 7.81, 14.86], [4.21, 6.07, 16.12], [6.37, 9.52, 17.36], [4.23, 7.77, 18.6], [6.36, 6.05, 19.82], [4.24, 9.52, 21.04], [6.35, 7.79, 22.29], [-4.26, 9.24, 11.6]]}, "notes_on_the_results": {"doubts": ["For Cl in place of Al, with one Al vacancy, at the boundary: its route along [11-1] passes a form with an atom on another element's site, and such routes weren't sought systematically."]}, "run_times": ["search for forms and paths on the learned potential PET-MAD, 3 runs (159 atoms): 28 to 1,814 s each on 16 vCPUs (AMD EPYC 9755, Intel Xeon).", "r²SCAN relaxations of forms, paths and saddles in the DFT code, 25 runs (127 to 159 atoms): 290 to 3,204 s each on 8 vCPUs (AMD EPYC, Intel Xeon).", "search for forms and paths on the learned potential PET-MAD, 16 runs (127 to 159 atoms): 2 to 382 s each on 8 vCPUs (AMD EPYC, AMD EPYC 9755, Intel Xeon).", "r²SCAN relaxations of forms, paths and saddles in the DFT code, 13 runs (159 atoms): 11 to 45 s each on one H100.", "force constants on the learned potential PET-MAD, from which DFT's optimiser starts, 10 runs (159 atoms): 46 to 74 s each on 8 vCPUs (AMD EPYC 9755).", "r²SCAN single point, with a search for lower electronic states, in the DFT code, 17 runs (127 to 432 atoms): 36 to 101 s each on one H100.", "PBEsol stresses of the perfect crystal, for its lattice, in the DFT code (2 atoms): 8 s on 16 vCPUs (AMD EPYC).", "PBEsol single point, with a search for lower electronic states, in the DFT code, 7 runs (127 to 159 atoms): 19 to 24 s each on one H100.", "RPBE stresses of the perfect crystal, for its lattice, in the DFT code (2 atoms): 8 s on 16 vCPUs (AMD EPYC).", "RPBE single point, with a search for lower electronic states, in the DFT code, 7 runs (127 to 159 atoms): 19 to 26 s each on one H100.", "r²SCAN single point, with a search for lower electronic states, in the DFT code, 2 runs (128 to 160 atoms): 322 to 694 s each on 16 vCPUs (AMD EPYC).", "PBEsol single point, with a search for lower electronic states, in the DFT code, 2 runs (128 to 160 atoms): 88 to 963 s each on 16 vCPUs (Intel Xeon).", "RPBE single point, with a search for lower electronic states, in the DFT code, 2 runs (128 to 160 atoms): 63 to 318 s each on 16 vCPUs (AMD EPYC 9R45, Intel Xeon).", "r²SCAN relaxation (127 atoms): 564 s on 8 vCPUs (Intel Xeon).", "r²SCAN relaxation (431 atoms): 40 s on one H100."]}